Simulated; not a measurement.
{"formula": "Zn2(TeO3)F2", "space_group": "Pnma", "property": "phonon spectrum", "method": {"name": "harmonic phonons by finite displacements in r²SCAN", "program": "The DFT code for the forces and phonopy 4.13 for the interpolation, with our own scripts for the force constants and sums", "known_error": "In our tests of r²SCAN on insulators without moments, the highest optical frequency at Γ, without any longitudinal shift, was typically 1.3% from the measured one (91 crystals) and the entropy at 298 K 1.2% (62), with nine in ten within about 6 and 4%, but one soft polar mode was 30% too low."}, "notes": ["The force constants are from frozen waves at 8 distinct wavevectors, on a superlattice that is at least 10 Å across.", "The LO–TO splitting is from Born charges and ε∞ found by perturbation theory with r²SCAN.", "The sums over the modes are given whether or not the crystal survives to each temperature, and leave out anharmonicity and thermal expansion.", "An instability between the calculated wavevectors could be missed, as could a weak one to a uniform strain.", "The Debye temperature is that of a Debye spectrum with the same mean frequency, and can lie far from the usual one, which rests on the sound waves.", "The dispersion's lines are in the reciprocal axes of the conventional cell, and run from Γ up to the wave that doubles the primitive cell. A point with * is interpolated, which is least sure for the lowest branches, and can make a real mode imaginary. At ζ = 0 the longitudinal modes have their shift for that direction. Only the lowest and the highest modes are listed, and … stands for the rest.", "Wavevectors q are in the reciprocal axes of the conventional cell.", "The values leave out spin–orbit coupling.", "The remaining notes are on the crystal's structure and ground state.", "The gap in r²SCAN is typically 20 to 30% too narrow, by our tests."], "structure": {"cell": {"a": 7.452, "b": 10.166, "c": 5.246}, "sites": [["Zn", "8d", 0.0835, 0.0694, 0.2415], ["Te", "4c", 0.3003, 0.25, 0.6851], ["O", "4c", 0.1489, 0.25, 0.3896], ["O", "8d", 0.0413, 0.6166, 0.086], ["F", "8d", 0.162, 0.5421, 0.5701]], "relaxed_in": "r²SCAN", "starting_structure": "a guess, made by putting other elements into another crystal's structure, and relaxing or resizing it with learned potentials"}, "values": {"has_imaginary_modes": false, "highest_frequency_cm-1": 809, "optical_frequencies_at_gamma_cm-1": [66, 83, 88, 89, 89, 100, 104, 105, 108, 113, 119, 120, 120, 123, 127, 131, 138, 139, 144, 156, 156, 157, 161, 168, 170, 171, 173, 178, 182, 183, 195, 201, 204, 206, 206, 207, 207, 210, 210, 214, 217, 218, 222, 224, 230, 237, 241, 245, 250, 253, 256, 256, 260, 266, 266, 272, 278, 289, 297, 306, 318, 323, 324, 342, 350, 357, 358, 362, 376, 377, 390, 395, 416, 451, 453, 464, 464, 464, 474, 484, 485, 620, 626, 648, 661, 662, 679, 753, 755, 764, 793, 798, 809], "frequencies_at_zone_boundary_cm-1": {"q = (0, 1/2, 0)": [43, 43, 47, 47, 83, 83, 93, 93, 96, 96, 108, 108, 117, 117, 126, 126, 126, 126, 130, 130, 139, 139, 159, 159, 160, 160, 165, 165, 174, 174, 176, 176, 188, 188, 196, 196, 200, 200, 212, 212, 213, 213, 221, 221, 223, 223, 244, 244, 246, 246, 250, 250, 256, 256, 258, 258, 267, 267, 286, 286, 295, 295, 302, 302, 337, 337, 345, 345, 345, 345, 372, 372, 395, 395, 410, 410, 456, 456, 465, 465, 474, 474, 481, 481, 623, 623, 651, 651, 701, 701, 754, 754, 796, 796, 797, 797], "q = (1/2, 0, 0)": [54, 54, 55, 55, 86, 86, 97, 97, 99, 99, 104, 104, 108, 108, 126, 126, 128, 128, 141, 141, 144, 144, 155, 155, 168, 168, 170, 170, 173, 173, 190, 190, 191, 191, 197, 197, 198, 198, 204, 204, 215, 215, 220, 220, 226, 226, 231, 231, 238, 238, 244, 244, 246, 246, 262, 262, 267, 267, 278, 278, 294, 294, 295, 295, 342, 342, 345, 345, 351, 351, 374, 374, 391, 391, 402, 402, 458, 458, 466, 466, 466, 466, 493, 493, 641, 641, 664, 664, 671, 671, 762, 762, 780, 780, 806, 806], "q = (1/2, 1/2, 0)": [62, 62, 62, 62, 78, 78, 78, 78, 110, 110, 110, 110, 123, 123, 123, 123, 137, 137, 137, 137, 145, 145, 145, 145, 168, 168, 168, 168, 176, 176, 176, 176, 187, 187, 187, 187, 205, 205, 205, 205, 220, 220, 220, 220, 232, 232, 232, 232, 249, 249, 249, 249, 254, 254, 254, 254, 271, 271, 271, 271, 294, 294, 294, 294, 330, 330, 330, 330, 364, 364, 364, 364, 407, 407, 407, 407, 459, 459, 459, 459, 479, 479, 479, 479, 645, 645, 645, 645, 718, 718, 718, 718, 800, 800, 800, 800], "q = (0, 1/2, 1/2)": [69, 69, 78, 78, 85, 85, 87, 87, 96, 96, 107, 107, 113, 113, 122, 122, 133, 133, 133, 133, 141, 141, 149, 149, 153, 153, 167, 167, 173, 173, 176, 176, 188, 188, 192, 192, 200, 200, 207, 207, 216, 216, 221, 221, 228, 228, 229, 229, 234, 234, 242, 242, 256, 256, 260, 260, 278, 278, 289, 289, 290, 290, 309, 309, 326, 326, 349, 349, 365, 365, 367, 367, 402, 402, 402, 402, 453, 453, 460, 460, 482, 482, 484, 484, 638, 638, 648, 648, 712, 712, 714, 714, 786, 786, 800, 800], "q = (0, 0, 1/2)": [72, 72, 73, 73, 76, 76, 94, 94, 105, 105, 109, 109, 112, 112, 116, 116, 118, 118, 130, 130, 135, 135, 149, 149, 163, 163, 174, 174, 177, 177, 183, 183, 194, 194, 194, 194, 199, 199, 202, 202, 208, 208, 220, 220, 220, 220, 232, 232, 236, 236, 246, 246, 247, 247, 263, 263, 273, 273, 278, 278, 306, 306, 312, 312, 338, 338, 339, 339, 370, 370, 374, 374, 383, 383, 408, 408, 454, 454, 462, 462, 474, 474, 493, 493, 637, 637, 657, 657, 670, 670, 755, 755, 773, 773, 802, 802], "q = (1/2, 0, 1/2)": [72, 72, 78, 78, 85, 85, 99, 99, 102, 102, 104, 104, 113, 113, 114, 114, 131, 131, 144, 144, 145, 145, 151, 151, 159, 159, 168, 168, 174, 174, 180, 180, 186, 186, 188, 188, 207, 207, 208, 208, 209, 209, 214, 214, 226, 226, 227, 227, 228, 228, 241, 241, 260, 260, 265, 265, 268, 268, 285, 285, 298, 298, 318, 318, 334, 334, 340, 340, 365, 365, 376, 376, 378, 378, 409, 409, 456, 456, 460, 460, 474, 474, 489, 489, 640, 640, 652, 652, 670, 670, 755, 755, 772, 772, 804, 804], "q = (1/2, 1/2, 1/2)": [74, 74, 74, 74, 85, 85, 85, 85, 106, 106, 106, 106, 128, 128, 128, 128, 138, 138, 138, 138, 150, 150, 150, 150, 155, 155, 155, 155, 174, 174, 174, 174, 184, 184, 184, 184, 205, 205, 205, 205, 213, 213, 213, 213, 225, 225, 225, 225, 242, 242, 242, 242, 269, 269, 269, 269, 282, 282, 282, 282, 294, 294, 294, 294, 334, 334, 334, 334, 364, 364, 364, 364, 405, 405, 405, 405, 458, 458, 458, 458, 482, 482, 482, 482, 641, 641, 641, 641, 712, 712, 712, 712, 795, 795, 795, 795]}, "dispersion_cm-1": {"(ζ, 0, 0)": {"ζ = 0": [0, 0, 0, 66, 83, 88, 89, 91, 100, 104, 105, 108, 113, 119, 120, 120, 123, "…", 764, 781, 793, 798, 809], "ζ = 1/4*": [29, 32, 49, 64, 83, 86, 89, 91, 99, 102, 109, 111, 111, 119, 119, 124, "…", 769, 772, 793, 800, 809], "ζ = 1/2": [54, 54, 55, 55, 86, 86, 97, 97, 99, 99, 104, 104, 108, 108, 126, 126, 128, 128, 141, 141, 144, 144, 155, 155, 168, 168, 170, 170, 173, 173, "…", 664, 664, 671, 671, 762, 762, 780, 780, 806, 806]}, "(0, ζ, 0)": {"ζ = 0": [0, 0, 0, 66, 84, 88, 89, 89, 100, 104, 105, 108, 113, 119, 120, 122, 123, "…", 757, 764, 793, 798, 809], "ζ = 1/4*": [22, 24, 43, 61, 71, 87, 90, 93, 100, 105, 107, 112, 112, 117, 119, "…", 756, 782, 794, 798, 806], "ζ = 1/2": [43, 43, 47, 47, 83, 83, 93, 93, 96, 96, 108, 108, 117, 117, 126, 126, 126, 126, 130, 130, 139, 139, 159, 159, 160, 160, 165, 165, 174, 174, "…", 651, 651, 701, 701, 754, 754, 796, 796, 797, 797]}, "(0, 0, ζ)": {"ζ = 0": [0, 0, 0, 66, 83, 88, 89, 89, 102, 104, 105, 108, 113, 119, 120, 120, 123, "…", 764, 769, 793, 798, 809], "ζ = 1/4*": [40, 41, 60, 74, 81, 86, 94, 94, 100, 100, 106, 110, 110, 114, 116, "…", 763, 765, 788, 796, 807], "ζ = 1/2": [72, 72, 73, 73, 76, 76, 94, 94, 105, 105, 109, 109, 112, 112, 116, 116, 118, 118, 130, 130, 135, 135, 149, 149, 163, 163, 173, 173, 177, 177, "…", 657, 657, 670, 670, 755, 755, 773, 773, 802, 802]}}, "density_of_states": {"bin_width_cm-1": 50, "percent_of_modes": [1, 8, 15, 14, 16, 10, 6, 6, 2, 8, 0, 0, 3, 3, 2, 3, 1]}, "mean_frequency_cm-1": 296, "mean_frequency_by_element_cm-1": {"Zn": 176, "Te": 190, "O": 439, "F": 255}, "debye_temperature_of_the_mean_frequency_K": 568, "widest_gap_cm-1": 114, "branch_groups": [{"branches": 76, "range_cm-1": [0, 429], "kinetic_energy_percent": {"Zn": 31, "F": 30, "O": 24, "Te": 14}}, {"branches": 8, "range_cm-1": [451, 506], "kinetic_energy_percent": {"O": 86}}, {"branches": 12, "range_cm-1": [620, 809], "kinetic_energy_percent": {"O": 91}}], "zero_point_energy_meV_per_atom": 55.1, "vibrational_free_energy_meV_per_atom": {"50 K": 55, "100 K": 53, "200 K": 41, "298 K": 20, "600 K": -81, "1000 K": -271}, "vibrational_entropy_J_per_K_mol_atoms": {"50 K": 1.7, "100 K": 6.5, "200 K": 16.2, "298 K": 23.8, "600 K": 39.4, "1000 K": 51.7}, "isochoric_heat_capacity_J_per_K_mol_atoms": {"50 K": 3.9, "100 K": 10.4, "200 K": 17.4, "298 K": 20.5, "600 K": 23.6, "1000 K": 24.4}, "isochoric_specific_heat_at_298_K_J_per_g_K": 0.477, "mean_on_site_force_constant_N_per_m": {"Zn": 142, "Te": 494, "O": 225, "F": 82}, "rms_displacement_along_one_axis_at_298_K_Å": {"Zn": 0.085, "Te": 0.076, "O": 0.096, "F": 0.104}, "rms_displacement_along_one_axis_at_0_K_Å": {"Zn": 0.042, "Te": 0.033, "O": 0.059, "F": 0.064}, "rms_displacement_by_axis_at_298_K_Å": {"Zn": {"a": 0.087, "b": 0.082, "c": 0.085}, "Te": {"a": 0.075, "b": 0.073, "c": 0.079}, "O": {"a": 0.105, "b": 0.08, "c": 0.1}, "F": {"a": 0.089, "b": 0.123, "c": 0.098}}}, "ground_state": {"method": "r²SCAN", "program": "dft", "energy_above_hull_meV_per_atom": 0, "magnetic_order": "none"}, "notes_on_the_results": {"notes": ["The optical frequencies at Γ are without the shift of the longitudinal modes, which takes none above the highest.", "The zone's boundary is listed only where a wave doubles the cell. The softest mode there has 39% of its kinetic energy on Zn, 38% on Te and 13% on O, and moves the atoms mostly along c."]}, "run_times": {"this_property": ["r²SCAN single point (32 atoms, 32 k-points): 22 s on 4 vCPUs (AMD EPYC).", "r²SCAN single point, 114 runs: from 10 s (32 atoms, 32 k-points) to 36 s (64 atoms, 16 k-points) on 16 vCPUs (AMD EPYC), summing to 40 min.", "r²SCAN DFPT permittivity and Born charges with their ground state (32 atoms, 45 k-points, further k-points of its own for the field's response): 25 s on 16 vCPUs (AMD EPYC).", "phonopy, phonon spectrum and thermal properties from given force constants (32 atoms): 6 s on 4 vCPUs (AMD EPYC).", "phonopy, phonon density of states from given force constants (32 atoms): 3 s on 4 vCPUs (AMD EPYC).", "phonopy, phonon dispersion from given force constants (32 atoms): 2 s on 4 vCPUs (AMD EPYC).", "Together these used 11 vCPU-hours."]}}